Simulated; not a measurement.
{"what": "One Ar atom of 15 eV hits bare monoclinic HfO₂(-111), along the normal, as an ion from a plasma would", "aimed_at": "a point 0.1 Å from the middle of the widest gap between the top atoms", "series": "Other records change one of the energy, the projectile, the angle, the aim and the surface.", "method": "Born–Oppenheimer dynamics on r²SCAN forces from plane-wave PAW DFT in VASP, at a cutoff of 400 eV, with the PAW files O_GW_new, Hf_sv_GW and Ar_GW, the Γ point, Gaussian smearing of 0.08 eV and no dipole correction. Our script moved the atoms by velocity Verlet, with a varying time step. The slab was relaxed in r²SCAN, to forces of 0.03 eV/Å, and starts at rest, with no thermal or zero-point motion. The Ar arrives as a neutral atom with 15 eV far from the surface, and stands for an ion that has been neutralised on its way in. The atoms at the slab's back are on weak springs, with friction and a mass of at least 16 daltons, so that they take up the shock as a deep solid would. Atoms over 4.6 Å to the side of the first contact have a weaker friction, which takes up what would have spread sideways, unless the projectile has touched them or they're off their sites. Spin-polarised states are tried as atoms come loose. They're also tried every 70 steps while a bond is broken. If a trial's state is lower, and the atom or group that gains the moment is loose, that gets the difference back as motion, having been pulled back by too high a state. Otherwise the difference is lost. Whatever comes clear of the slab is taken out of the cell, and its energy is corrected for the rest of its way by calculating it and the slab apart. The run ends 60 fs after the last atom had 1 eV or was on its way out, or at a limit of time or steps. It goes on for up to 510 fs after the hardest collision while a halogen, or a projectile heavier than He, is driven in and most of the energy is potential, since it may then rebound. If a bond has changed, an atom other than H is over 2 Å from its place, or the slab has gained or lost an atom, it's then relaxed with its back held, which is a sudden quench.", "surface": "The slab was cut from the bulk crystal, with 3 trilayers, of which the lowest is held. Its back is bare and relaxed. For this impact it was thickened by 3.2 Å of its crystal. The cell is Hf₄₈O₉₆, over 131 Å², and 12.0 Å thick. Here only 27 atoms count as its back, and the rest are free.", "known_errors": "This is one trajectory, and no yield or mean. The first collision changes smoothly with the aim and the energy, but what leaves and what damage stays can change wholly with a shift of a few tenths of an Å, as a real surface's vibrations would bring. The surface is undamaged, where one under a plasma is soon disordered. The electrons stay in their ground state, so an ion's neutralisation energy and any heating of the electrons are left out. Along the part of its path that lies no more than 1 Å outside the slab, Lindhard and Scharff's formula puts the projectile's loss to them at 1.3 eV (9% of its energy), which is only a rough guide for so slow an atom, and ignores the slab's gap, which should lessen it. The usual cells' sizes and frictions were tested with the learned potential NEP89 and a ZBL repulsion, on 780 impacts of Ar at 25 to 75 eV on 13 surfaces, against cells of about 800 to 1,500 atoms, which for the amorphous ones were wider but no deeper. The projectile's fate was the same in 97%, and the energy that it kept differed by a mean 0.4% of the impact's. Where either cell lost an atom off its top, both lost as many in about 70%. The counts of broken bonds differed by 28% of their mean. This sort of impact hasn't been checked against measurements.", "depths": "Depths count down from the host's top, which is the highest atom of its own elements in the slab at rest, outside any loose molecule, and are negative above that. Bonds are judged by distance.", "first_atoms_near_the_line_of_flight_in_r²SCAN": [{"atom": "O", "depth_Å": 1.97, "off_the_line_by_Å": 0.3, "bonded_to": "4 Hf", "its_shortest_bond_Å": 2.11, "Bader_charge_e": -1.35}, {"atom": "Hf", "depth_Å": 1.48, "off_the_line_by_Å": 1.78, "bonded_to": "6 O", "its_shortest_bond_Å": 2.05, "Bader_charge_e": 2.61}, {"atom": "Hf", "depth_Å": 4.08, "off_the_line_by_Å": 0.56, "bonded_to": "7 O", "its_shortest_bond_Å": 2.04, "Bader_charge_e": 2.65}, {"atom": "O", "depth_Å": 3.54, "off_the_line_by_Å": 1.81, "bonded_to": "4 Hf", "its_shortest_bond_Å": 2.09, "Bader_charge_e": -1.34}], "outcome_in_r²SCAN": "The Ar is reflected, and keeps 7.45 eV (49.6% of its energy). Nothing else leaves within 184 fs. No bond is left broken or new.", "the_trajectory_in_r²SCAN": {"fs": 184, "steps": 80, "the_projectile's_greatest_depth_Å": 0.61, "its_closest_approaches_Å": {"Hf": 2.04, "O": 1.86}, "what_came_clear": [{"what": "Ar", "through": "the top", "clear_after_fs": 124, "kinetic_energy_far_away_eV": 7.45, "degrees_from_the_normal": 5, "turned_by_degrees": 175, "cost_of_the_rest_of_its_way_when_taken_out_eV": 0.02}], "greatest_kinetic_energy_of_one_of_the_slab's_atoms_eV": {"O": {"in_the_trajectory": 1.68, "from_a_head-on_collision_of_two_free_atoms": 12.25}, "Hf": {"in_the_trajectory": 1.12, "from_a_head-on_collision_of_two_free_atoms": 8.97}}, "where_the_energy_is_at_the_end_eV": {"the_motion_of_all_that_left": 7.44, "the_motion_of_all_that_stayed": 3.44, "potential_energy": 3.87, "taken_up_by_friction": 0.5, "lost_by_the_total's_error": -0.26}, "some_steps": {"columns": ["fs", "the projectile's depth, Å", "its kinetic energy, eV", "its nearest atom, Å", "the slab's kinetic energy, eV", "the potential energy, eV"], "rows": [[1.3, -2.59, 15.04, "O 3.47", 0.0, -0.04], [8.9, -1.94, 15.0, "O 3.02", 0.0, 0.0], [16.6, -1.29, 14.65, "O 2.66", 0.01, 0.35], [24.4, -0.64, 13.34, "O 2.45", 0.08, 1.59], [33.0, 0.0, 9.28, "O 2.05", 0.57, 5.16], [42.1, 0.47, 2.38, "O 1.88", 2.38, 10.25], [50.9, 0.61, 0.56, "O 1.97", 2.42, 12.08], [69.4, 0.13, 4.79, "O 2.31", 3.59, 6.7], [82.0, -0.52, 6.43, "O 2.42", 2.53, 6.14], [93.4, -1.17, 7.17, "O 2.74", 2.29, 5.65], [104.3, -1.82, 7.42, "O 3.12", 2.23, 5.47], [115.1, -2.47, 7.46, "O 3.49", 2.88, 4.78], [156.6, null, null, null, 3.57, 3.96]]}}, "the_hardest_collision": {"about": "The step with the greatest force on the projectile, before anything had left. Its potential energy counts from the slab at rest and the projectile far away, and is a single point in each method on r²SCAN's structures.", "fs": 42.1, "depth_Å": 0.47, "nearest_atom": "O", "distance_Å": 1.88, "r²SCAN_force_eV_per_Å": 17.9, "the_projectile's_kinetic_energy_eV": 2.38, "potential_energy_eV": {"r²SCAN": 10.24, "r²SCAN+rVV10": 10.0, "PBEsol": 9.5, "RPBE": 11.24}, "the_methods'_spread": "1.74 eV, which is 12% of the impact's energy", "potential_energy_in_tests_eV": {"r²SCAN with a cutoff of 600 eV": 10.21}}, "starting_structure": {"about": "36 atoms at and beneath the first contact, relaxed in r²SCAN. All places are in Cartesian Å, with x and y from the aim, and z from the host's top. The line of flight crosses x = y = 0 at z = -0.90.", "cell": [[11.87, 0.0, 0.0], [-4.945, 11.033, 0.0], [0.0, 0.0, 26.0]], "r²SCAN_gap_on_these_k-points_eV": 4.42, "atoms": ["O -1.91 -1.31 0.00", "O 4.36 2.36 0.00", "O 1.03 -2.23 -0.44", "O -4.57 1.45 -0.44", "O 1.62 1.37 -0.56", "Hf -3.43 -0.44 -0.90", "Hf 2.84 3.23 -0.90", "Hf 2.18 -4.12 -0.90", "O -2.14 1.24 -0.96", "O 3.46 -2.44 -0.96", "O -1.36 3.56 -1.17", "O 4.25 -0.12 -1.17", "O -2.02 -3.80 -1.17", "Hf 2.23 -0.70 -1.18", "Hf -3.38 2.98 -1.18", "Hf -0.82 -2.13 -1.43", "Hf -0.23 1.77 -1.48", "O 0.19 -0.24 -1.97", "O 0.99 3.34 -2.18", "O 0.33 -4.01 -2.18", "O -2.50 -1.20 -2.50", "O 3.76 2.48 -2.50", "O 2.28 -1.05 -3.14", "O -3.32 2.62 -3.14", "O -0.62 1.70 -3.54", "O -0.48 -2.09 -3.76", "Hf 0.53 -0.17 -4.08", "O 1.80 1.45 -4.22", "Hf 0.69 3.29 -4.30", "Hf 0.03 -4.06 -4.30", "Hf -2.52 -1.64 -4.49", "O -3.64 0.18 -4.62", "Hf -2.38 1.76 -4.77", "Hf 3.23 -1.92 -4.77", "O -1.22 -0.07 -5.28", "O 1.55 -0.98 -5.65"]}, "run_times": ["r²SCAN relaxation in VASP (144 atoms): 2,528 s on 32 vCPUs (Intel Xeon).", "single points of a free atom or molecule in VASP, in several spin states (r²SCAN), 2 runs (1 atoms): 32 to 34 s each on 16 vCPUs (AMD EPYC, Intel Xeon).", "a leg of a r²SCAN trajectory in VASP (145 atoms): 5,610 s on 32 vCPUs (AMD EPYC).", "single points in VASP (r²SCAN, r²SCAN+rVV10, PBEsol, RPBE), 2 runs (144 to 145 atoms): 798 to 1,121 s each on 32 vCPUs (Intel Xeon).", "single points of a free atom or molecule in VASP, in several spin states (r²SCAN, r²SCAN+rVV10, PBEsol, RPBE) (1 atoms): 54 s on 16 vCPUs (AMD EPYC).", "r²SCAN single point in VASP, with Bader's charges by critic2 (144 atoms): 340 s on 32 vCPUs (Intel Xeon).", "single point in VASP (r²SCAN), 2 runs (144 to 145 atoms): 375 to 465 s each on 32 vCPUs (AMD EPYC, Intel Xeon)."]}